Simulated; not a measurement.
{"formula": "Y3ScS6", "space_group": "P2_1/m", "property": "orbital make-up of the electronic states", "method": {"name": "r²SCAN, with Löwdin's projections of the states", "program": "our DFT code", "known_error": "In our tests on 61 crystals, our DFT code and VASP agreed within 0.05 eV on a centre and 1 point on a share nine times in ten, but another choice of orbitals often changes a share by 10 to 60% of itself, and typically moves a centre by 0.1 eV, or by 0.3 for an early metal's d and 0.7 for a metal's p."}, "notes": ["Our DFT code projects the states on free atoms' orbitals, made orthogonal by Löwdin's method, and our own script averages over energy, so counts and shares are approximate.", "A shell's centre is the mean energy of the middle 80% of its filled states, over all its element's atoms, and its marks are the means around their 10% and 90% points. Its count includes its share of the bonds, so a formally empty shell has one too.", "Energies are from the valence-band top, and states are counted down to −17 eV. A shell may have gaps between its marks, so its centre is a mean and needn't be a level. Weight in a distant band can pull a mark far out, and the centre too.", "The shares of the highest filled and the lowest empty state are means over any states that are degenerate with them. Those within 0.3 eV can differ, since a flatter band nearby can outweigh that state.", "The rest of the states lies in shells that aren't named, such as most elements' outer s, or in no orbital, as between the atoms. Most metals' empty p shells aren't projected on, so their neighbours' counts and shares take in part of that weight.", "The d shells of Y and Sc are wide enough to take in part of the neighbours' states, so their weight in the filled states can be too high.", "The remaining notes are on the crystal's structure and ground state.", "The gap in r²SCAN is typically 20 to 30% too narrow, by our tests."], "values": {"filled_shells": {"Y 4d": {"electrons_per_atom": 1.7, "centre_eV": null, "lower_mark_eV": null, "upper_mark_eV": -1.2}, "Sc 3d": {"electrons_per_atom": 1.6, "centre_eV": null, "lower_mark_eV": null, "upper_mark_eV": -1.2}, "S 3p": {"electrons_per_atom": 4.8, "centre_eV": -2.3, "lower_mark_eV": -3.8, "upper_mark_eV": -0.9}}, "shares_within_0.3_eV_of_the_valence_band_top_percent": {"S 3p": 93, "Y 4d": 3, "Sc 3d": 2, "the rest": 3}, "shares_within_0.3_eV_of_the_conduction_band_bottom_percent": {"Y 4d": 54, "Sc 3d": 31, "S 3p": 10, "the rest": 6}, "shares_of_the_highest_filled_state_percent": {"S 3p": 96, "Y 4d": 1, "the rest": 3}, "shares_of_the_lowest_empty_state_percent": {"Y 4d": 58, "Sc 3d": 24, "S 3p": 12, "the rest": 7}}, "structure": {"cell": {"a": 10.799, "b": 3.874, "c": 11.169, "beta": 108.26}, "sites": [["Y", "2e", 0.0471, 0.25, 0.1974], ["Y", "2e", 0.4388, 0.25, 0.3343], ["Y", "2e", 0.6845, 0.25, 0.0089], ["Sc", "2e", 0.1538, 0.25, 0.5825], ["S", "2e", 0.1107, 0.25, 0.9585], ["S", "2e", 0.3858, 0.25, 0.56], ["S", "2e", 0.4787, 0.25, 0.1131], ["S", "2e", 0.7447, 0.25, 0.7752], ["S", "2e", 0.8099, 0.25, 0.2633], ["S", "2e", 0.92, 0.25, 0.5908]], "relaxed_in": "r²SCAN", "starting_structure": "a guess, made by putting other elements into another crystal's structure, and relaxing or resizing it with learned potentials"}, "ground_state": {"method": "r²SCAN", "program": "our DFT code", "energy_above_hull_meV_per_atom": 12, "magnetic_order": "none"}, "notes_on_the_results": {"notes": ["Part of Y 4d lies far down, among the s bands, which pull its lower mark down to −11.9 eV, and can pull its centre too, which comes out at −3.58 eV, so neither is given as a value.", "Part of Sc 3d lies far down, among the s bands, which pull its lower mark down to −9.2 eV, and can pull its centre too, which comes out at −2.90 eV, so neither is given as a value."]}, "run_times": {"this_property": ["Our DFT code, r²SCAN single point with density of states (20 atoms, 63 k-points, 504-point k-mesh for the density of states): 52 s on 16 vCPUs (AMD EPYC)."]}}